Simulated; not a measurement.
{"series": "Wet etching by water, helped by ethylenediamine, with 3 further water molecules: Si–CH₃, with OH or F on the centre", "what_changes": "the number of F groups on the centre", "about": "These values are gathered from the members' own records, and the series may have further members that aren't given here. A pair of members is compared in the methods that have both. The methods disagree on it if two put it in opposite orders, each by more than any stated margin, and it's otherwise too close to tell if one is within that margin. Signs are counted likewise. A percentage is null where the mean size is within the margin. Agreement between methods doesn't show that they're right.", "quantities": [{"quantity": "the free-energy barrier at 25 °C, in kJ/mol, as the largest rise from the separate reactants, their complex or an intermediate", "methods_and_checks": ["Each cluster is a free molecule, whose name gives the bond that breaks after a dash, or as atoms 1 and 2 of its SMILES, and one step's rate isn't a film's etch rate. The functionals' values are def2-TZVPD single points by PySCF 2.15.1, in SMD water unless another continuum is named, on B3LYP-D4's structures, which a learned potential proposed, and with B3LYP-D4's vibrations. Any CCSD(T) is Psi4 1.11's DLPNO, with MP2's correction to the basis limit and ωB97M-V's solvation. The separate reactants are the cluster alone, and the etchant with its waters, each at 1 mol/L but for water, which is pure. Every method's barrier is along the path whose top is the lowest found by ωB97M-V, though it may start from a minimum beside that path, and every method's highest free energy is on that same path, which needn't be the lowest by the other methods. These calculations missed their check against measurements. ωB97M-V's barriers are 13 kJ/mol (17%) off on average for molecules in water, and order 49 of 53 clearly different pairs rightly, but its differences are about as far off as the measured ones are large. Against films' etch rates it's 27 kJ/mol (30%) off for Si, Ge and their compounds, and 44 (54%) too low for metals' oxides. It orders only 24 of 35 clear pairs of films rightly, and wrongly makes nitride faster than silica in dilute HF, and Ge slower than Si in H₂O₂.", "Water's own path also runs in such a bath, so a barrier above water's doesn't mean that this etchant slows the step."], "members": [{"member": "Si(OH)₃–CH₃", "note": "Associative.", "ωB97M-V": 153.5, "PBE0-D3(BJ)": 151.0, "r²SCAN-D4": 145.3, "LC-ωPBE-D3(BJ)": 165.8, "ωB97M-V in C-PCM": 150.0}, {"member": "Si(OH)₂F–CH₃", "note": "Associative.", "ωB97M-V": 132.0, "PBE0-D3(BJ)": 134.3, "r²SCAN-D4": 121.5, "LC-ωPBE-D3(BJ)": 139.6, "ωB97M-V in C-PCM": 130.1}, {"member": "Si(OH)F₂–CH₃", "note": "Associative.", "ωB97M-V": 143.5, "PBE0-D3(BJ)": 144.3, "r²SCAN-D4": 130.5, "LC-ωPBE-D3(BJ)": 143.6, "ωB97M-V in C-PCM": 150.2}, {"member": "SiF₃–CH₃", "note": "Associative.", "ωB97M-V": 136.9, "PBE0-D3(BJ)": 137.6, "r²SCAN-D4": 124.7, "LC-ωPBE-D3(BJ)": 141.7, "ωB97M-V in C-PCM": 140.7}], "agreement": {"margin": 4.0, "all methods": {"on_each_member's_sign": {"agree": 4, "disagree": 0}, "on_each_pair's_order": {"agree": 2, "disagree": 0, "too_close_to_tell": 4}}, "PBE0-D3(BJ) against ωB97M-V": {"on_each_member's_sign": {"agree": 4, "disagree": 0}, "on_each_pair's_order": {"agree": 5, "disagree": 0, "too_close_to_tell": 1}, "mean_difference": 0.325, "mean_absolute_difference_as_percent_of_the_mean_size": 1.1, "mean_absolute_difference_in_changes_between_members_as_percent_of_their_mean_size": 20.4}, "r²SCAN-D4 against ωB97M-V": {"on_each_member's_sign": {"agree": 4, "disagree": 0}, "on_each_pair's_order": {"agree": 5, "disagree": 0, "too_close_to_tell": 1}, "mean_difference": -11.0, "mean_absolute_difference_as_percent_of_the_mean_size": 7.8, "mean_absolute_difference_in_changes_between_members_as_percent_of_their_mean_size": 22.6}, "LC-ωPBE-D3(BJ) against ωB97M-V": {"on_each_member's_sign": {"agree": 4, "disagree": 0}, "on_each_pair's_order": {"agree": 3, "disagree": 0, "too_close_to_tell": 3}, "mean_difference": 6.2, "mean_absolute_difference_as_percent_of_the_mean_size": 4.4, "mean_absolute_difference_in_changes_between_members_as_percent_of_their_mean_size": 55.4}, "ωB97M-V in C-PCM against ωB97M-V": {"on_each_member's_sign": {"agree": 4, "disagree": 0}, "on_each_pair's_order": {"agree": 5, "disagree": 0, "too_close_to_tell": 1}, "mean_difference": 1.27, "mean_absolute_difference_as_percent_of_the_mean_size": 2.8, "mean_absolute_difference_in_changes_between_members_as_percent_of_their_mean_size": 51.1}}}, {"quantity": "the path's highest free energy above the separate reactants at 25 °C, in kJ/mol", "methods_and_checks": ["Each cluster is a free molecule, whose name gives the bond that breaks after a dash, or as atoms 1 and 2 of its SMILES, and one step's rate isn't a film's etch rate. The functionals' values are def2-TZVPD single points by PySCF 2.15.1, in SMD water unless another continuum is named, on B3LYP-D4's structures, which a learned potential proposed, and with B3LYP-D4's vibrations. Any CCSD(T) is Psi4 1.11's DLPNO, with MP2's correction to the basis limit and ωB97M-V's solvation. The separate reactants are the cluster alone, and the etchant with its waters, each at 1 mol/L but for water, which is pure. Every method's barrier is along the path whose top is the lowest found by ωB97M-V, though it may start from a minimum beside that path, and every method's highest free energy is on that same path, which needn't be the lowest by the other methods. These calculations missed their check against measurements. ωB97M-V's barriers are 13 kJ/mol (17%) off on average for molecules in water, and order 49 of 53 clearly different pairs rightly, but its differences are about as far off as the measured ones are large. Against films' etch rates it's 27 kJ/mol (30%) off for Si, Ge and their compounds, and 44 (54%) too low for metals' oxides. It orders only 24 of 35 clear pairs of films rightly, and wrongly makes nitride faster than silica in dilute HF, and Ge slower than Si in H₂O₂.", "Water's own path also runs in such a bath, so a barrier above water's doesn't mean that this etchant slows the step."], "members": [{"member": "Si(OH)₃–CH₃", "ωB97M-V": 153.5, "PBE0-D3(BJ)": 151.0, "r²SCAN-D4": 145.3, "LC-ωPBE-D3(BJ)": 165.8, "ωB97M-V in C-PCM": 150.0}, {"member": "Si(OH)₂F–CH₃", "ωB97M-V": 132.0, "PBE0-D3(BJ)": 127.8, "r²SCAN-D4": 114.4, "LC-ωPBE-D3(BJ)": 137.7, "ωB97M-V in C-PCM": 130.1}, {"member": "Si(OH)F₂–CH₃", "ωB97M-V": 139.9, "PBE0-D3(BJ)": 137.0, "r²SCAN-D4": 122.3, "LC-ωPBE-D3(BJ)": 139.4, "ωB97M-V in C-PCM": 144.6}, {"member": "SiF₃–CH₃", "ωB97M-V": 112.7, "PBE0-D3(BJ)": 116.4, "r²SCAN-D4": 99.6, "LC-ωPBE-D3(BJ)": 113.7, "ωB97M-V in C-PCM": 117.3}], "agreement": {"margin": 4.0, "all methods": {"on_each_member's_sign": {"agree": 4, "disagree": 0}, "on_each_pair's_order": {"agree": 5, "disagree": 0, "too_close_to_tell": 1}}, "PBE0-D3(BJ) against ωB97M-V": {"on_each_member's_sign": {"agree": 4, "disagree": 0}, "on_each_pair's_order": {"agree": 6, "disagree": 0}, "mean_difference": -1.48, "mean_absolute_difference_as_percent_of_the_mean_size": 2.5, "mean_absolute_difference_in_changes_between_members_as_percent_of_their_mean_size": 18.5}, "r²SCAN-D4 against ωB97M-V": {"on_each_member's_sign": {"agree": 4, "disagree": 0}, "on_each_pair's_order": {"agree": 6, "disagree": 0}, "mean_difference": -14.1, "mean_absolute_difference_as_percent_of_the_mean_size": 10.5, "mean_absolute_difference_in_changes_between_members_as_percent_of_their_mean_size": 25.1}, "LC-ωPBE-D3(BJ) against ωB97M-V": {"on_each_member's_sign": {"agree": 4, "disagree": 0}, "on_each_pair's_order": {"agree": 5, "disagree": 0, "too_close_to_tell": 1}, "mean_difference": 4.62, "mean_absolute_difference_as_percent_of_the_mean_size": 3.6, "mean_absolute_difference_in_changes_between_members_as_percent_of_their_mean_size": 33.1}, "ωB97M-V in C-PCM against ωB97M-V": {"on_each_member's_sign": {"agree": 4, "disagree": 0}, "on_each_pair's_order": {"agree": 6, "disagree": 0}, "mean_difference": 0.975, "mean_absolute_difference_as_percent_of_the_mean_size": 2.7, "mean_absolute_difference_in_changes_between_members_as_percent_of_their_mean_size": 23.9}}}]}